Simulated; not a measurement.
{"formula": "RaTcF6", "space_group": "R-3m", "property": "orbital make-up of the electronic states", "method": {"name": "r²SCAN, with Löwdin's projections of the states", "program": "our DFT code", "known_error": "In our tests on 61 crystals, our DFT code and VASP agreed within 0.05 eV on a centre and 1 point on a share nine times in ten, but another choice of orbitals often changes a share by 10 to 60% of itself, and typically moves a centre by 0.1 eV, or by 0.3 for an early metal's d and 0.7 for a metal's p."}, "notes": ["Our DFT code projects the states on free atoms' orbitals, made orthogonal by Löwdin's method, and our own script averages over energy, so counts and shares are approximate.", "A shell's centre is the mean energy of the middle 80% of its filled states, over all its element's atoms, and its marks are the means around their 10% and 90% points. Its count includes its share of the bonds, so a formally empty shell has one too.", "What a shell has below the lowest energy that is counted, as in the 2s bands of N, O and F, is left out, so its count can be short.", "Energies are from the valence-band top, and states are counted down to −12 eV. A shell may have gaps between its marks, so its centre is a mean and needn't be a level. Weight in a distant band can pull a mark far out, and the centre too.", "The shares of the highest filled and the lowest empty state are means over any states that are degenerate with them. Those within 0.3 eV can differ, since a flatter band nearby can outweigh that state.", "The rest of the states lies in shells that aren't named, such as most elements' outer s, or in no orbital, as between the atoms. Most metals' empty p shells aren't projected on, so their neighbours' counts and shares take in part of that weight.", "The empty d shell of Ra is projected on for the shares, and not for the counts.", "The d shell of Ra is wide enough to take in part of the neighbours' states, so its weight in the filled states can be too high.", "The values leave out spin–orbit coupling.", "The remaining notes are on the crystal's structure and ground state.", "Nearly all the compounds of Ra from which the hull is built are copies of like elements' compounds, so a missing competing phase is likelier than usual.", "r²SCAN can choose the wrong magnetic order, or give one to a crystal that really has none."], "caution": "The crystal's structure or ground state is in some doubt; see the notes after the results.", "structure": {"cell": {"a": 5.373, "c": 15.354}, "sites": [["Ra", "3a", 0, 0, 0], ["Tc", "3b", 0, 0, 0.5], ["F", "18h", 0.1681, 0.8319, 0.2431]], "relaxed_in": "r²SCAN", "starting_structure": "a guess, made by putting other elements into another crystal's structure, with its cell estimated from like compounds, by learned potentials and a fit to DFT's volumes"}, "values": {"filled_shells": {"Tc 4d": {"electrons_per_atom": 4.5, "centre_eV": -3.4, "lower_mark_eV": -6.3, "upper_mark_eV": -0.1}, "F 2p": {"electrons_per_atom": 5.6, "centre_eV": -4.18, "lower_mark_eV": -6.0, "upper_mark_eV": -2.9}}, "shares_within_0.3_eV_of_the_valence_band_top_percent": {"Tc 4d": 65, "F 2p": 33, "Ra 6d": 1, "the rest": 1}, "shares_within_0.3_eV_of_the_conduction_band_bottom_percent": {"Tc 4d": 81, "F 2p": 17, "Ra 6d": 1, "the rest": 1}, "shares_of_the_highest_filled_state_percent": {"Tc 4d": 63, "F 2p": 35, "Ra 6d": 1, "the rest": 1}, "shares_of_the_lowest_empty_state_percent": {"Tc 4d": 82, "F 2p": 16, "Ra 6d": 1, "the rest": 1}}, "ground_state": {"method": "r²SCAN", "program": "our DFT code", "energy_above_hull_meV_per_atom": 0, "magnetic_order": "antiferromagnetic"}, "notes_on_the_results": {"notes": ["The remaining notes are on the crystal's structure and ground state.", "Without a U, the gap in r²SCAN of a compound with moments on an open d shell can be several times too narrow."]}, "run_times": {"this_property": ["Our DFT code, r²SCAN single point with density of states, 2 runs (16 atoms, 108 k-points, 1,008-point k-mesh for the density of states, spin-polarised): 2.0 to 3.9 min each on 16 vCPUs (Intel Xeon).", "Of these, the runs added for the analysis of the shells (methods run: r²SCAN) used 62 vCPU-minutes.", "Of these, the runs added for the analysis of the band edges (methods run: r²SCAN) used 33 vCPU-minutes.", "A calculation may also rest on runs that weren't added for it."]}}